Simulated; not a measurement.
{"subject": "Segregation of Si to the Σ5 (210)[001] symmetric tilt boundary of Cu (fcc)", "series": ["Guests at the Σ5 (210)[001] symmetric tilt boundary of Cu (fcc), in which the guest changes", "Si at the grain boundaries of Cu (fcc), in which the boundary changes", "Si at the Σ5 (210)[001] symmetric tilt boundary of fcc metals, in which the host changes"], "method": "Plane-wave PAW r²SCAN, at a cutoff of 450 eV, with no spin–orbit coupling, zero-point energy or entropy. The periodic cell has 180 sites and one guest for every 0.86 nm² of the boundary, 8.8 Å from its images. Its size is fixed, and its second boundary, whose atoms are held, is 12.3 Å away. The learned potential PET-MAD proposed forms at the boundary from 47 starts. r²SCAN relaxed 7 of those forms, mostly the likeliest to be lowest. The perfect crystal, in a cell of 108 sites, was searched likewise. The starts had the guest both on sites and in holes, and an atom that it replaces goes to the perfect crystal. A guest beside a vacancy wasn't tried, and a large one may lie lower there. Relaxations ran to 0.015 eV/Å, looser than the program's default, on 4 k-points with a Gaussian smearing of 0.25 eV. Each energy is a single point on 27 k-points, at a smearing of 0.15 eV, with a search for lower electronic states, extrapolated to no smearing. In those the program solves a few k-points and interpolates to the rest, which isn't its default, and the search's trials take a coarser mesh. The other cells' meshes are about as dense. The other methods are such single points on r²SCAN's lowest structures, scaled to their own volume of Cu: PBEsol (360 eV, lengths × 0.9964) and RPBE (360 eV, lengths × 1.0269). Neighbours are an element's atoms up to 1.25 times as far as its nearest. A segregation energy is a form's energy less that of the guest's lowest form in the perfect crystal, so a negative one means that the boundary binds it. Whether the guest would dissolve or precipitate isn't tested.", "known_errors": "In our tests on 14 cases in metals, twice the area moved the lowest segregation energy by 0.04 eV on average (6% of the mean size, and at most 0.20 eV), and the change in the work of separation by 0.05 eV on average (5% of the mean size, and at most 0.39 eV). Harder searches on other potentials found a form over 0.05 eV lower, in the bulk or at the boundary, in none of 40 random cases, and on the faces in 1 of 40.", "lab_check": "This sort missed its lab check, of segregation energies in metals. Differences between guests' enthalpies in one metal were off by 0.43 eV, or 139% of their measured size. The median of three of our higher-energy boundaries stood for a polycrystal. Ours is the lowest site's energy at 0 K, while a measurement is made hot, and averages over many sites.", "clean_boundary": {"method": "r²SCAN", "crystal": "fcc", "sigma": 5, "disorientation_deg": 36.87, "energy_J_m2": 0.999, "excess_volume_A": 0.35, "work_of_separation_J_m2": 2.86, "roomiest_hole_radius_A": 2.02, "roomiest_hole_radius_in_the_bulk_A": 1.79, "repeat_in_coincidence_cells": 1, "found_by": "A search of 1,082 trials on interatomic potentials, ranked by the learned PET-MAD, varied the grains' slide, the boundary's number of atoms and its repeat, at the crystal's composition. r²SCAN relaxed the lowest candidates, and this is the lowest of those that ended soundly, or the simplest that ties with it."}, "in_the_perfect_crystal": [{"form": "in place of Cu", "r²SCAN": {"site_without_the_guest": {"neighbours": "12 Cu at a mean 2.53 Å", "Voronoi_volume_A3": 11.4}, "guest_to_neighbours_A": {"Cu": [2.52, 2.52, 2.52, 2.52, 2.52, 2.52, 2.52, 2.52, 2.52, 2.52, 2.52, 2.52]}, "guest_Voronoi_volume_A3": 11.3, "largest_move_of_the_host_A": 0.02, "guest_Bader_charge_e": 0.1}}], "at_the_boundary": [{"form": "in place of Cu, 1.1 Å from the plane", "such_places_per_nm2": 13.99, "r²SCAN": {"site_without_the_guest": {"neighbours": "10 Cu at a mean 2.49 Å", "Voronoi_volume_A3": 11.8}, "guest_to_neighbours_A": {"Cu": [2.24, 2.38, 2.4, 2.4, 2.42, 2.44, 2.44, 2.58, 2.58, 2.78]}, "guest_Voronoi_volume_A3": 11.4, "largest_move_of_the_host_A": 0.08, "guest_Bader_charge_e": 0.18, "segregation_energy_eV": -0.38}}, {"form": "interstitial, on the plane", "such_places_per_nm2": 7.0, "r²SCAN": {"nearest_site_of_the_clean_cell_A": 1.97, "guest_to_neighbours_A": {"Cu": [2.24, 2.24, 2.31, 2.31, 2.31, 2.31, 2.36, 2.52, 2.53]}, "guest_Voronoi_volume_A3": 10.1, "largest_move_of_the_host_A": 0.3, "guest_Bader_charge_e": 0.3, "segregation_energy_eV": -0.17}}, {"form": "in place of Cu, 2.6 Å from the plane", "such_places_per_nm2": 13.99, "r²SCAN": {"site_without_the_guest": {"neighbours": "12 Cu at a mean 2.53 Å", "Voronoi_volume_A3": 11.5}, "guest_to_neighbours_A": {"Cu": [2.4, 2.41, 2.49, 2.5, 2.5, 2.53, 2.53, 2.53, 2.57, 2.57, 2.6, 2.67]}, "guest_Voronoi_volume_A3": 11.3, "largest_move_of_the_host_A": 0.08, "guest_Bader_charge_e": 0.13, "segregation_energy_eV": -0.03}}, {"form": "on a site of Cu, whose atom it has pushed into a hole, 1.1 Å from the plane", "such_places_per_nm2": 13.99, "r²SCAN": {"site_without_the_guest": {"neighbours": "10 Cu at a mean 2.49 Å", "Voronoi_volume_A3": 11.8}, "guest_to_neighbours_A": {"Cu": [2.31, 2.31, 2.34, 2.39, 2.4, 2.42, 2.44, 2.58, 2.74, 2.75]}, "guest_Voronoi_volume_A3": 11.3, "largest_move_of_the_host_but_for_the_pushed_atom_A": 0.33, "guest_Bader_charge_e": 0.22, "segregation_energy_eV": -0.01}}, {"form": "in place of Cu, 1.7 Å from the plane", "such_places_per_nm2": 13.99, "r²SCAN": {"site_without_the_guest": {"neighbours": "11 Cu at a mean 2.55 Å", "Voronoi_volume_A3": 12.5}, "guest_to_neighbours_A": {"Cu": [2.41, 2.41, 2.43, 2.5, 2.5, 2.54, 2.58, 2.58, 2.6, 2.6, 2.62]}, "guest_Voronoi_volume_A3": 12.1, "largest_move_of_the_host_A": 0.08, "guest_Bader_charge_e": 0.13, "segregation_energy_eV": 0.01}}, {"form": "in place of Cu, 3.4 Å from the plane (the tightest site)", "such_places_per_nm2": 13.99, "r²SCAN": {"site_without_the_guest": {"neighbours": "12 Cu at a mean 2.53 Å", "Voronoi_volume_A3": 11.4}, "guest_to_neighbours_A": {"Cu": [2.37, 2.48, 2.49, 2.49, 2.49, 2.51, 2.51, 2.52, 2.56, 2.56, 2.63, 2.63]}, "guest_Voronoi_volume_A3": 11.3, "largest_move_of_the_host_A": 0.06, "guest_Bader_charge_e": 0.12, "segregation_energy_eV": 0.02}}, {"form": "in place of Cu, on the plane (the roomiest site)", "such_places_per_nm2": 7.0, "r²SCAN": {"site_without_the_guest": {"neighbours": "12 Cu at a mean 2.63 Å", "Voronoi_volume_A3": 13.3}, "guest_to_neighbours_A": {"Cu": [2.58, 2.58, 2.58, 2.58, 2.6, 2.6, 2.6, 2.6, 2.67, 2.67, 2.69, 2.7]}, "guest_Voronoi_volume_A3": 13.1, "largest_move_of_the_host_A": 0.05, "guest_Bader_charge_e": 0.03, "segregation_energy_eV": 0.07}}], "lowest_form": {"segregation_energy_eV": {"r²SCAN": -0.38, "PBEsol": -0.38, "RPBE": -0.35}, "agreement": "The methods agree on the sign. In r²SCAN, PBEsol and RPBE the boundary binds the guest. They span 0.03 eV, or 8% of the largest."}, "cohesion": {"method": "The cell is parted at the weakest cut that was found for the clean boundary (others may be as weak) by 13 Å of vacuum, with a dipole correction, and relaxed. The change in the work of separation is the guest's energy on the faces less that in its lowest form at the boundary (Rice and Wang's measure), so a positive one strengthens it and a negative one embrittles it. This is ideal brittle parting, with no plasticity, and it matters only as far as the guest gathers there. r²SCAN relaxed 3 of the potential's forms on the faces.", "lab_check": "This sort passed its lab check, of the sign of a guest's effect on cohesion in metals. Most of those measurements are loose, and the size of the change is unchecked.", "with_the_guest_in_its_lowest_form_on_or_just_under_either_face": {"form": "added, 0.6 Å beyond the outermost plane of a face", "r²SCAN": {"guest_to_neighbours_A": {"Cu": [2.37, 2.37, 2.38, 2.39, 2.41, 2.41]}, "largest_move_of_the_host_A": 0.17, "guest_Bader_charge_e": 0.08, "change_in_work_function_eV": 0.17, "segregation_energy_eV": -0.48}, "change_in_work_of_separation_eV_per_guest": {"r²SCAN": -0.1, "PBEsol": -0.02, "RPBE": 0.05}, "at_this_coverage": {"r²SCAN": {"J_m2": -0.02, "percent_of_the_clean_work": -0.7}}, "agreement": "In r²SCAN it lowers the work of separation of the boundary. In PBEsol and RPBE the value is within 0.05 eV of zero. They span 0.15 eV, or 150% of the largest."}, "with_the_guest_left_where_that_cut_finds_it": {"form": "in place of Cu, in the outermost plane of a face", "r²SCAN": {"site_without_the_guest": {"neighbours": "6 Cu at a mean 2.46 Å"}, "guest_to_neighbours_A": {"Cu": [2.37, 2.37, 2.4, 2.4, 2.41, 2.41]}, "largest_move_of_the_host_A": 0.08, "guest_Bader_charge_e": 0.11, "change_in_work_function_eV": 0.04, "segregation_energy_eV": -0.4}, "change_in_work_of_separation_eV_per_guest": {"r²SCAN": -0.02, "PBEsol": 0.03, "RPBE": 0.1}, "at_this_coverage": {"r²SCAN": {"J_m2": 0.0, "percent_of_the_clean_work": -0.1}}, "agreement": "In RPBE it raises the work of this parting, which isn't the easiest. In r²SCAN and PBEsol the value is within 0.05 eV of zero. They span 0.12 eV, or 120% of the largest."}}, "structure": {"about": "The lowest form at the boundary, relaxed in r²SCAN, in Å, from the guest outwards. The boundary is normal to z.", "cell": [[10.727, 0.0, 0.0], [3.576, 7.995, 0.0], [0.0, 0.0, 24.686]], "atoms": "Si 0.00 0.00 0.00; Cu 0.00 0.11 2.24; Cu 0.00 0.85 -2.22; Cu 1.79 -0.79 -1.39; Cu -1.79 -0.79 -1.39; Cu 0.00 -2.37 -0.52; Cu -1.76 1.62 -0.48; Cu 1.76 1.62 -0.48; Cu 1.79 -1.47 1.16; Cu -1.78 -1.47 1.16; Cu 0.00 2.52 1.18; Cu 0.00 -1.58 -3.01; Cu -0.01 3.23 -1.42; Cu 3.60 0.07 0.03; Cu -3.61 0.06 0.03; Cu 0.00 -2.32 2.86; Cu 1.80 1.68 2.85; Cu -1.80 1.68 2.85; Cu 1.78 -0.76 3.72; Cu -1.78 -0.76 3.72; Cu 1.79 0.03 -3.81; Cu -1.79 0.03 -3.81; Cu 1.79 2.43 -2.99; Cu -1.79 2.43 -3.00; Cu 3.58 0.09 2.30; Cu -3.58 0.08 2.30; Cu -1.79 -3.15 -2.24; Cu 1.79 -3.15 -2.24; Cu -3.57 0.85 -2.24; Cu 3.57 0.85 -2.24; Cu 3.58 -2.35 -0.51; Cu -3.58 -2.35 -0.51; Cu 1.80 -3.94 0.02; Cu -1.80 -3.95 0.02; Cu -3.58 2.52 1.16; Cu 3.58 2.53 1.16; Cu 0.00 0.87 4.54; Cu 1.78 -3.91 2.29; Cu -1.78 -3.91 2.29; Cu 0.00 1.63 -4.61; Cu 3.57 -1.57 -3.00; Cu -3.57 -1.57 -2.99; Cu 0.00 3.24 3.72; Cu -3.56 3.20 -1.40; Cu 3.57 3.20 -1.40; Cu 3.57 -2.32 2.83; Cu -3.57 -2.33 2.83; Cu 0.00 -0.76 -5.40; Cu 1.79 -2.36 -4.62; Cu -1.79 -2.36 -4.62; Cu 0.00 -3.97 -3.81; Cu 0.00 -1.54 5.32; Cu -5.37 -0.79 -1.41; Cu 5.37 1.66 -0.52; Cu -5.37 -1.49 1.17; Cu 1.79 -3.12 4.57; Cu -1.79 -3.12 4.56; Cu 3.58 0.88 4.57; Cu -3.58 0.88 4.57; Cu 3.58 1.64 -4.62; Cu -3.58 1.64 -4.62; Cu 3.58 3.24 3.73; Cu -3.58 3.24 3.73; Cu 1.79 2.46 5.32; Cu -1.79 2.46 5.32; Cu 5.36 1.67 2.84; Cu -1.79 0.06 6.13; Cu 1.79 0.06 6.13; Cu -1.79 0.84 -6.21; Cu -3.58 -0.76 -5.40; Cu 1.79 0.84 -6.21; Cu 3.58 -0.76 -5.40; Cu 1.79 3.24 -5.40; Cu -1.79 3.23 -5.40; Cu 3.58 -3.97 -3.81; Cu -3.58 -3.97 -3.81; Cu -5.36 -0.77 3.73; Cu 5.36 0.03 -3.81; Cu -3.58 -1.54 5.32; Cu 3.58 -1.54 5.32; Cu 5.37 2.43 -3.00; Cu -5.37 -3.15 -2.24; Cu -5.36 -3.95 0.03; Cu 0.00 -3.15 -6.21; Cu -5.37 -3.91 2.29; Cu 0.00 1.66 6.94; Cu 0.00 -3.94 6.13; Cu -1.79 -1.55 -7.02; Cu 1.79 -1.55 -7.02; Cu 0.00 2.44 -7.02; Cu -5.36 -2.36 -4.62; Cu -1.79 -2.34 6.95; Cu 1.79 -2.34 6.95; Cu -5.36 -3.12 4.56; Cu 0.00 -0.74 7.72; Cu 0.00 0.03 -7.78; Cu 3.58 -3.15 -6.21; Cu -3.58 -3.15 -6.21; Cu 5.36 2.46 5.32; Cu -3.58 1.66 6.95; Cu 3.58 1.66 6.95; Cu -3.58 -3.94 6.13; Cu 3.58 -3.94 6.13; Cu 5.36 0.05 6.13; Cu 5.36 0.84 -6.21; Cu -3.58 2.45 -7.02; Cu 3.58 2.45 -7.02; Cu 5.36 3.24 -5.40; Cu -3.58 -0.74 7.72; Cu 3.58 -0.74 7.72; Cu -3.58 0.03 -7.78; Cu 3.58 0.03 -7.78; Cu 1.79 3.25 7.72; Cu -1.79 3.25 7.72; Cu -1.79 0.86 8.54; Cu 1.79 0.86 8.54; Cu -1.79 -3.97 -7.78; Cu 1.79 -3.97 -7.78; Cu 0.00 -2.33 -8.62; Cu -1.79 1.67 -8.62; Cu 1.79 1.67 -8.62; Cu -5.36 -1.55 -7.02; Cu -5.36 -2.34 6.95; Cu 0.00 -3.14 8.54; Cu -3.58 -2.33 -8.62; Cu 3.58 -2.33 -8.62; Cu 1.79 -1.54 9.35; Cu -1.79 -1.54 9.35; Cu 0.00 2.46 9.35; Cu -1.79 -0.76 -9.51; Cu 1.79 -0.76 -9.51; Cu -3.57 -3.14 8.54; Cu 3.58 -3.14 8.54; Cu 5.36 3.25 7.72; Cu 0.00 3.24 -9.51; Cu 0.00 0.83 -10.05; Cu 0.00 0.04 10.10; Cu 5.36 0.86 8.54; Cu -5.36 -3.97 -7.78; Cu 5.36 1.67 -8.62; Cu 3.58 2.46 9.35; Cu -3.57 2.46 9.35; Cu -3.58 3.24 -9.51; Cu 3.58 3.24 -9.51; Cu -1.79 -3.17 -10.05; Cu 1.79 -3.17 -10.05; Cu -3.58 0.83 -10.05; Cu 3.58 0.83 -10.05; Cu -3.58 0.04 10.10; Cu 3.58 0.04 10.10; Cu -5.36 -1.54 9.35; Cu -5.36 -0.76 -9.51; Cu -1.79 -3.96 10.10; Cu 1.79 -3.96 10.10; Cu 0.00 -2.32 10.94; Cu -1.79 1.67 10.94; Cu 1.79 1.67 10.94; Cu 0.00 -1.63 -11.18; Cu -1.79 2.37 -11.18; Cu 1.79 2.37 -11.18; Cu -3.57 -2.32 10.94; Cu 3.58 -2.32 10.94; Cu -5.36 -3.17 -10.05; Cu -3.57 -1.63 -11.18; Cu 3.58 -1.63 -11.18; Cu -1.79 -0.76 11.83; Cu 1.79 -0.76 11.83; Cu -5.36 -3.96 10.10; Cu 0.00 3.24 11.83; Cu 5.36 1.67 10.94; Cu 0.00 0.83 -12.31; Cu 5.36 2.37 -11.18; Cu -3.58 3.24 11.83; Cu 3.58 3.24 11.83; Cu -1.79 -3.17 -12.31; Cu 1.79 -3.17 -12.31; Cu -3.58 0.83 -12.31; Cu 3.58 0.83 -12.31; Cu -5.36 -0.76 11.83; Cu -5.36 -3.17 -12.31"}, "run_times": ["relaxations with the learned potential PET-MAD, which propose the guest's sites, 3 runs (108 to 180 atoms): 118 to 353 s each on 16 vCPUs (AMD EPYC, Intel Xeon).", "r²SCAN relaxation, 5 runs (108 to 180 atoms): 94 to 217 s each on 8 vCPUs (AMD EPYC).", "r²SCAN single point, with a search for lower electronic states, in the DFT code, 2 runs (108 atoms): 354 to 399 s each on 16 vCPUs (AMD EPYC).", "PBEsol stresses of the perfect crystal, for its lattice, in the DFT code (1 atoms): 4 s on 16 vCPUs (AMD EPYC).", "PBEsol single point, with a search for lower electronic states, in the DFT code, 2 runs (108 atoms): 319 to 565 s each on 8 vCPUs (AMD EPYC).", "RPBE stresses of the perfect crystal, for its lattice, in the DFT code (1 atoms): 5 s on 16 vCPUs (AMD EPYC).", "RPBE single point, with a search for lower electronic states, in the DFT code, 2 runs (108 atoms): 466 to 529 s each on 8 vCPUs (AMD EPYC).", "r²SCAN relaxation, 12 runs (180 to 181 atoms): 11 to 22 s each on one H200.", "r²SCAN relaxation (180 atoms): 12 s on one H100.", "r²SCAN single point, with a search for lower electronic states, in the DFT code, 10 runs (180 to 181 atoms): 55 to 85 s each on one H200.", "PBEsol single point, with a search for lower electronic states, in the DFT code (180 atoms): 31 s on one H100.", "PBEsol single point, with a search for lower electronic states, in the DFT code, 3 runs (180 to 181 atoms): 28 to 42 s each on one H200.", "RPBE single point, with a search for lower electronic states, in the DFT code, 3 runs (180 to 181 atoms): 31 to 44 s each on one H200.", "RPBE single point, with a search for lower electronic states, in the DFT code (180 atoms): 31 s on one H100.", "r²SCAN single point, with a search for lower electronic states, in the DFT code (180 atoms): 94 s on one H100.", "PBEsol single point, with a search for lower electronic states, in the DFT code (180 atoms): 823 s on 16 vCPUs (AMD EPYC).", "RPBE single point, with a search for lower electronic states, in the DFT code (180 atoms): 585 s on 16 vCPUs (AMD EPYC)."]}